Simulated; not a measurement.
{"formula": "La2MnRh3Ge4", "space_group": "P-4m2", "property": "pair of antisites", "of": {"defect": "Mn and Rh on each other's sites", "charge": 0}, "method": {"name": "r²SCAN supercell, relaxed in a fixed cell", "program": "dft", "known_error": "It wasn't checked against measurement; in our tests larger cells changed it by up to 0.52 eV, and may change it by more where the two atoms aren't neighbours or leave their sites."}, "notes": ["Two nearby atoms of unlike elements, from among Ge, La, Mn and Rh, were exchanged in an antiferromagnetic supercell of 60 atoms that repeats every 9.3 Å, and all atoms were relaxed in the fixed cell.", "An element's sites are numbered in the order in which the structure lists them.", "The remaining notes are on the crystal's structure and ground state.", "r²SCAN can give a metal moments that are too large, or that the real one lacks, and can choose the wrong order."], "caution": "The crystal's structure or ground state is in some doubt; see the notes after the results.", "structure": {"cell": {"a": 4.182, "c": 10.756}, "sites": [["La", "2g", 0, 0.5, 0.252], ["Mn", "1a", 0, 0, 0], ["Rh", "1b", 0.5, 0.5, 0], ["Rh", "1c", 0.5, 0.5, 0.5], ["Rh", "1d", 0, 0, 0.5], ["Ge", "2g", 0, 0.5, 0.621], ["Ge", "2g", 0, 0.5, 0.87]], "relaxed_in": "r²SCAN", "starting_structure": "a guess, made by putting other elements into another crystal's structure, and relaxing or resizing it with learned potentials"}, "values": {"energy_to_exchange_two_nearby_atoms_eV": 0.19}, "ground_state": {"method": "r²SCAN", "program": "dft", "energy_above_hull_meV_per_atom": 4, "magnetic_order": "antiferromagnetic"}, "notes_on_the_results": {"notes": ["The cheapest pair that stays exchanged is Mn–Rh1 (2.96 Å), whose exchange takes 0.19 eV.", "The mean distance to the atoms that were nearest to each site goes from 2.52 to 2.47 Å with Rh on Mn's site (4 Ge) and from 2.52 to 2.55 Å with Mn on Rh1's site (4 Ge).", "The exchanged atoms' moments: Mn −3.6 μB, against −3.6 on its own site. Each is counted in a sphere whose size follows the atom's shortest bond, so part of a change can come from that. It has a net moment of 0.19 μB.", "A learned potential (PET-OMat) gave DFT its first guesses, and found no other low minimum by pushing the atoms around this pair, leaving aside any in which it goes back. Also relaxed: Mn–Rh2 (6.13 Å), 0.12 eV higher; another Mn–Rh2 (6.13 Å), 0.12 eV higher; Mn–Rh3 (5.38 Å), 0.24 eV higher; La–Mn (5.41 Å), 3.73 eV higher; La–Mn (3.43 Å), 4.21 eV higher; La–Rh2 (5.38 Å), 4.71 eV higher; La–Rh3 (5.39 Å), 4.83 eV higher; La–Rh2 (5.39 Å), 4.88 eV higher. Part of that comparison is only on the relaxation's coarser k-points. La–Rh1 (3.42 Å), another La–Rh1 (3.42 Å), La–Rh3 (3.38 Å), La–Rh3 (3.40 Å), La–Rh2 (3.39 Å) and another La–Rh2 (3.39 Å) don't count, since on relaxing one of the two atoms goes back to its own site. Further pairs were relaxed only with that potential, which puts Ge2–Rh1 (2.53 Å), Ge2–Rh1 (2.50 Å), Ge2–Mn (2.52 Å) and 25 more higher, though it can misrank them.", "The remaining notes are on the crystal's structure and ground state.", "In its magnetic order, a distortion shifts atoms by up to 0.01 Å, which is averaged out in the structure that is given."]}, "run_times": {"this_property": ["The learned potential PET-OMat, relaxations of a supercell with an antisite pair, 2 runs (60 atoms): 62 s (36 defect positions) and 72 s (7 defect positions) on 16 vCPUs (AMD EPYC).", "r²SCAN relaxation in a fixed cell, 17 runs (60 atoms, 18 k-points, spin-polarised): from 2.9 min (6 steps) to 27 min (21 steps) on 16 vCPUs, summing to 3.2 h.", "r²SCAN single point, 30 runs (spin-polarised): from 94 s (60 atoms, 18 k-points) to 11 min (20 atoms, 432 k-points) on 16 vCPUs, summing to 1.7 h.", "r²SCAN single point (20 atoms, 54 k-points, spin-polarised): 3.5 min on 4 vCPUs (Intel Xeon).", "r²SCAN single point, 3 runs (60 atoms, 144 k-points, spin-polarised): 8.4 to 17 min each on 32 vCPUs (Intel Xeon), summing to 37 min.", "Together these used 98 vCPU-hours.", "Its runs, timed or not, include those on the perfect crystal."]}}